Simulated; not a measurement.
{"series": "Thermal ALD on HfN(100) from HfCpCl3", "what_changes": "the co-reactant", "about": "These values are gathered from the members' own records, and the series may have further members that aren't given here. A pair of members is compared in the methods that have both. The methods disagree on it if two put it in opposite orders, each by more than any stated margin, and it's otherwise too close to tell if one is within that margin. Signs are counted likewise. A percentage is null where the mean size is within the margin. Agreement between methods doesn't show that they're right.", "quantities": [{"quantity": "the width of the film's window of self-limited growth up to 400 °C, in K (25 for each temperature in it)", "methods_and_checks": ["Our own mean-field simulations of thermal ALD on one face of the film, every 25 °C from 50 to 650 °C, with rate constants from plane-wave DFT: rev-vdW-DF2's structures and vibrations, and each functional's single points. Doses are 10 Pa of the precursor for 2 s and 100 Pa of each co-reactant for 10 s. optB88-vdW is close kin to rev-vdW-DF2, and RPBE has no dispersion, which can give a molecule a false barrier to landing. The model has only the film's own surface and buries free carbon only where a quantity says so, so it can miss the decomposition that ends a real window. It assumes that by-products never return, so that an uphill cycle can run, that a dose of Si or B limits itself, and that just one layer of a compound film can react in a cycle, and mixes freely. It also assumes that H and a co-reactant's own species don't crowd the precursor's, though in DFT's layers they do. Many windows rest on that, so a note gives rev-vdW-DF2's value with shared crowding where it differs. Each cycle has its own list of steps, whose choice can change a carbon-bearing precursor's growth hundreds of times, and decide whether there is any. A full layer can jam, since a step's products need their whole size in it, which can give a false lack of growth. Growth can be very sensitive to those sizes: making one residue 7% smaller cut one cycle's a hundredfold, and giving fragments that differ only in H their own sizes, in place of one, moved some onsets by over 200 K, in several functionals alike. Growth counts as the film's where it's near its composition, the precursor doesn't go on depositing with its residues, and no one foreign solid stays favoured, with over one atom a nm² of its foreign elements on the face, through all the doses (in unlimited growth, the precursor's) of the last cycle, or of most of the last ones where they swing. One usually is after some dose, so a real film may be impure. Growth doesn't count as self-limited where a longer dose of the precursor, or of a co-reactant with Al or Zn, was found to raise the deposit steeply, to several layers. All four functionals put every checked deposition from a halide, a carbonyl or RuO4 too far uphill, by about half of its enthalpy's mean size, so a lack of growth, or etching, may be false even where they agree. This model missed our pass mark against published processes (70% of each outcome right, and temperatures within 50 K, better than guessing their median and 75% in order). So did an earlier version, whose cases guided its changes. It ran at its own doses, on flat faces, and is fitted to no case, but wasn't built blind to any. Growth counted, self-limited or not, at any temperature that the paper tried, unless one foreign solid stayed favoured. The figures are rev-vdW-DF2's. Its new cases are too few for a pass. Of 6 processes that grew the metal, it grew it in 3, but all of those are just old cases with one more dose. In 6 that grew an oxide or a nitride, it grew no metal, but nothing else either. For 7 precursors, its temperatures of decomposition were a mean 219 K from the published ones (42% of the absolute temperature; +162 K with its sign), or 120 K (23%; +40 K) if their carbon can become graphite, against 85 K for guessing their median. Many of the published ones are only upper bounds, and one is disputed. On the old cases, which are no test of the changes, it grew the metal in 19 of the 24 that did (RPBE in 4, and rev-vdW-DF2 in 2 if every adsorbate crowds every other), and wrongly in 3 of the 11 that didn't. It was off by 78 K (16%; +58 K) in 18 lowest reported temperatures of growth, against 47 K for guessing, and by 267 K (50%; +255 K) in 8 of decomposition, or 126 K (24%; +37 K) with graphite, against 86 K. Temperatures outside 50 to 650 °C count as those ends, and without graphite 9 of the 15 precursors didn't decompose below 650 °C. Most of the processes that grew the metal burn the ligands of Ru, Rh or Ir, and none confirms the model's growth from a chloride, or of a silicide or an aluminide. The model also missed our pass mark on published processes for Co, Cu, Ni, Pt, W and four nitrides, with no silicide or aluminide among them. They were listed beforehand, but the model was then changed after runs on closely related cycles, and a few weren't calculated. In rev-vdW-DF2 it grew the metal in 13 of 15 that did (7 if every adsorbate crowds every other, and 4 in RPBE), though two of those were only a Cu precursor's own decomposition. The count stayed at 13 until more of nitrogen's steps were added, which made it 14, but that came after these results had been seen, so the gain is no test. It grew the metal in just 2 of 12 more that had been set aside as poorer tests. It grew a conducting nitride in 2 of 10 that did, and only from 450 °C. Of 28 that gave an oxide, another nitride or nothing, it wrongly grew the conductor in 11 (4 with that crowding), and nothing in 14. With O₂ or O₃ as the only co-reactant, all 12 processes of Co, Cu, Ni and W really gave oxides, but it gave the metal in 7. It was off by a mean 122 K (23% of the absolute temperature; +89 K with its sign) in 11 lowest reported temperatures of growth, most of all on the nitrides, against 79 K for guessing their median. In 11 temperatures of decomposition, many only bounds and none on Cu or Ni, it was off by 264 K (51%; +264 K), or 135 K (26%; +84 K) with graphite, against 66 K. Those figures count as 650 °C the 2 that didn't grow below that, and the 7 that didn't decompose (1 with graphite)."], "members": [{"member": "(CH3)2NNH2", "note": "On a nitride the model has only some of the states through which a real cycle may run, and the metal has to lose its halogens and organic ligands before it joins the film. That can decide the outcome, so a lack of growth may be false. In rev-vdW-DF2 a deposit of another composition grows at 450 to 650 °C, which doesn't count as the film. At 450 °C the solids gain 1.3 N for each Hf. Any metal from the precursor by itself grows at this compound face's rates, though it would soon cover the face, so such growth may be false. The precursor's carbon has no sink in the model's main runs, so any that stays shuts the face, and limits the growth by assumption. A lack of deposition by the precursor alone, or a window's upper end, is therefore no sign that it's stable. In the other limit, if its carbon can also become graphite with no barrier, which may be too easy, the precursor alone first goes on depositing at 575 °C in rev-vdW-DF2. Only bare C atoms and chains become graphite, so any other fragments can jam the face, and delay that by over 100 K. Near or below the simulated amounts of NH2*, DFT's layers rebuild the face or react, so their saturation is unsure, and a real face may go on reacting.", "rev-vdW-DF2": 0.0, "r²SCAN+rVV10": 0.0, "optB88-vdW": 0.0, "RPBE": 0.0}, {"member": "(CH3)3CNH2", "note": "On a nitride the model has only some of the states through which a real cycle may run, and the metal has to lose its halogens and organic ligands before it joins the film. That can decide the outcome, so a lack of growth may be false. In rev-vdW-DF2 a deposit of another composition grows at 625 to 650 °C, which doesn't count as the film. At 625 °C the solids gain 0.56 N for each Hf. Any metal from the precursor by itself grows at this compound face's rates, though it would soon cover the face, so such growth may be false. The precursor's carbon has no sink in the model's main runs, so any that stays shuts the face, and limits the growth by assumption. A lack of deposition by the precursor alone, or a window's upper end, is therefore no sign that it's stable. In the other limit, if its carbon can also become graphite with no barrier, which may be too easy, the precursor alone first goes on depositing at 575 °C in rev-vdW-DF2. Only bare C atoms and chains become graphite, so any other fragments can jam the face, and delay that by over 100 K.", "rev-vdW-DF2": 0.0, "r²SCAN+rVV10": 0.0, "optB88-vdW": 0.0, "RPBE": 0.0}, {"member": "H2 and then NH3", "note": "On a nitride the model has only some of the states through which a real cycle may run, and the metal has to lose its halogens and organic ligands before it joins the film. That can decide the outcome, so a lack of growth may be false. In rev-vdW-DF2 a deposit of another composition grows at 500 to 650 °C, which doesn't count as the film. At 500 °C the solids gain 1.3 N for each Hf. Any metal from the precursor by itself grows at this compound face's rates, though it would soon cover the face, so such growth may be false. The precursor's carbon has no sink in the model's main runs, so any that stays shuts the face, and limits the growth by assumption. A lack of deposition by the precursor alone, or a window's upper end, is therefore no sign that it's stable. In the other limit, if its carbon can also become graphite with no barrier, which may be too easy, the precursor alone first goes on depositing at 575 °C in rev-vdW-DF2. Only bare C atoms and chains become graphite, so any other fragments can jam the face, and delay that by over 100 K.", "rev-vdW-DF2": 0.0, "r²SCAN+rVV10": 0.0, "optB88-vdW": 0.0, "RPBE": 0.0}, {"member": "N2H4", "note": "On a nitride the model has only some of the states through which a real cycle may run, and the metal has to lose its halogens and organic ligands before it joins the film. That can decide the outcome, so a lack of growth may be false. In rev-vdW-DF2 a deposit of another composition grows at 425 to 650 °C, which doesn't count as the film. At 425 °C the solids gain 1.3 N for each Hf. Any metal from the precursor by itself grows at this compound face's rates, though it would soon cover the face, so such growth may be false. The precursor's carbon has no sink in the model's main runs, so any that stays shuts the face, and limits the growth by assumption. A lack of deposition by the precursor alone, or a window's upper end, is therefore no sign that it's stable. In the other limit, if its carbon can also become graphite with no barrier, which may be too easy, the precursor alone first goes on depositing at 575 °C in rev-vdW-DF2. Only bare C atoms and chains become graphite, so any other fragments can jam the face, and delay that by over 100 K. Near or below the simulated amounts of NH2*, DFT's layers rebuild the face or react, so their saturation is unsure, and a real face may go on reacting.", "rev-vdW-DF2": 0.0, "r²SCAN+rVV10": 0.0, "optB88-vdW": 0.0, "RPBE": 0.0}, {"member": "NH3", "note": "On a nitride the model has only some of the states through which a real cycle may run, and the metal has to lose its halogens and organic ligands before it joins the film. That can decide the outcome, so a lack of growth may be false. In rev-vdW-DF2 a deposit of another composition grows at 475 to 650 °C, which doesn't count as the film. At 475 °C the solids gain 1.3 N for each Hf. Any metal from the precursor by itself grows at this compound face's rates, though it would soon cover the face, so such growth may be false. The precursor's carbon has no sink in the model's main runs, so any that stays shuts the face, and limits the growth by assumption. A lack of deposition by the precursor alone, or a window's upper end, is therefore no sign that it's stable. In the other limit, if its carbon can also become graphite with no barrier, which may be too easy, the precursor alone first goes on depositing at 575 °C in rev-vdW-DF2. Only bare C atoms and chains become graphite, so any other fragments can jam the face, and delay that by over 100 K. Near or below the simulated amounts of NH2*, DFT's layers rebuild the face or react, so their saturation is unsure, and a real face may go on reacting.", "rev-vdW-DF2": 0.0, "r²SCAN+rVV10": 0.0, "optB88-vdW": 0.0, "RPBE": 0.0}, {"member": "NH3 and then H2", "note": "On a nitride the model has only some of the states through which a real cycle may run, and the metal has to lose its halogens and organic ligands before it joins the film. That can decide the outcome, so a lack of growth may be false. In rev-vdW-DF2 a deposit of another composition grows at 475 to 500 °C, which doesn't count as the film. At 475 °C the solids gain 1.2 N for each Hf. Any metal from the precursor by itself grows at this compound face's rates, though it would soon cover the face, so such growth may be false. The precursor's carbon has no sink in the model's main runs, so any that stays shuts the face, and limits the growth by assumption. A lack of deposition by the precursor alone, or a window's upper end, is therefore no sign that it's stable. In the other limit, if its carbon can also become graphite with no barrier, which may be too easy, the precursor alone first goes on depositing at 575 °C in rev-vdW-DF2. Only bare C atoms and chains become graphite, so any other fragments can jam the face, and delay that by over 100 K.", "rev-vdW-DF2": 0.0, "r²SCAN+rVV10": 0.0, "optB88-vdW": 0.0, "RPBE": 0.0}], "agreement": {"margin": 25.0, "all methods but RPBE": {"on_each_member's_sign": {"agree": 0, "disagree": 0, "too_close_to_tell": 6}, "on_each_pair's_order": {"agree": 0, "disagree": 0, "too_close_to_tell": 15}}, "all methods": {"on_each_member's_sign": {"agree": 0, "disagree": 0, "too_close_to_tell": 6}, "on_each_pair's_order": {"agree": 0, "disagree": 0, "too_close_to_tell": 15}}, "r²SCAN+rVV10 against rev-vdW-DF2": {"on_each_member's_sign": {"agree": 0, "disagree": 0, "too_close_to_tell": 6}, "on_each_pair's_order": {"agree": 0, "disagree": 0, "too_close_to_tell": 15}, "mean_difference": 0.0, "mean_absolute_difference_as_percent_of_the_mean_size": null, "mean_absolute_difference_in_changes_between_members_as_percent_of_their_mean_size": null}, "optB88-vdW against rev-vdW-DF2": {"on_each_member's_sign": {"agree": 0, "disagree": 0, "too_close_to_tell": 6}, "on_each_pair's_order": {"agree": 0, "disagree": 0, "too_close_to_tell": 15}, "mean_difference": 0.0, "mean_absolute_difference_as_percent_of_the_mean_size": null, "mean_absolute_difference_in_changes_between_members_as_percent_of_their_mean_size": null}, "RPBE against rev-vdW-DF2": {"on_each_member's_sign": {"agree": 0, "disagree": 0, "too_close_to_tell": 6}, "on_each_pair's_order": {"agree": 0, "disagree": 0, "too_close_to_tell": 15}, "mean_difference": 0.0, "mean_absolute_difference_as_percent_of_the_mean_size": null, "mean_absolute_difference_in_changes_between_members_as_percent_of_their_mean_size": null}}}]}